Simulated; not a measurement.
{"property": "local vibrational modes of a defect", "host": "diamond", "formula": "C", "defect": "N on a site of C paired with S on a site of C", "symbol": "N_C–S_C", "charge": "+1", "space_group_of_the_host": "Fd-3m", "series": ["Local modes of N on a site of C paired with another defect, in diamond", "Local modes of N_C–S_C in diamond, by charge", "Local modes of N_C–S_C(+1) across hosts"], "method": "Every value is calculated by DFT, and not measured, in the plane-wave PAW program VASP 6.6.1, and is in the meta-GGA r²SCAN unless it's under another method's name. The cell has 96 sites, on the lattice of r²SCAN in our DFT code, with one mean-value k-point, a cutoff of 500 eV and the PAW files C_GW_new, N_GW_new and S_GW. Its charge has a uniform background, and its forces no correction for that. Each run began with a rough one in PBEsol, from neutral atoms, whose mismatch in charge can set off a BRMIX warning there. The form and spin that it starts from were the lowest at this charge in HSE06, in a search of many sites, shapes and spins in our DFT code, on an earlier build, in which this charge is stable for some Fermi levels. That leaves out states whose carrier spreads into the host's bands. Such a search misses a lower form in about 4% of cases. r²SCAN relaxed that start, and moved each light atom (N#1 and S#2) by ±0.02 Å along three axes. The other force constants began as the perfect supercell's in r²SCAN, with guessed springs for new bonds. Those that a local mode needs were then calculated, by further moves along it, until at least 95% of it lay along calculated moves. That analysis is by our own code. To compare methods, the screened hybrid HSE06 and the GGAs PBEsol and RPBE were each set to relax the defect in that cell, and to move one light atom there along its stiffest axis. As a check, r²SCAN did the same in a larger cell, of 216 sites. All keep that one lattice. Each method's own would change its values. There is no dispersion term, spin–orbit coupling, temperature or zero-point expansion of the lattice.", "lab_check": "For modes of heavier atoms, r²SCAN passed a check against 45 measured lines in semiconductors, with none in an oxide. It found no mode for one. Its harmonic values of the rest were 2.0% off on average and 9% at worst, and its changes between defects in one host were 8% off, with the right sign in 269 of the 270 that were over 3%. HSE06 was about 2% off, and PBEsol and RPBE 3 to 4% too low. Over both H and heavier atoms, 45 isotope shifts were 4.6% off. Most of the measured lines were read in abstracts, reviews and tables, and no mode in a gap of the host's bands was among them.", "known_error": "In 95 defects in oxides, nitrides and other crystals with wide gaps, a cell of about twice this size changed local modes by 0.5% on average and 2.6% at most, but for one that relaxed otherwise. A 2×2×2 k-mesh changed those of about 120 defects by 0.2% on average and 3% at most. Harder PAW files at 950 eV changed 115 defects' modes by 0.5% on average and 7% at most. Moving every atom changed three defects' by at most 0.2%. A mode near a band's edge can count as local in one cell and not in another, and one can be missed if it's weakly localised, above all in a gap, or if it lies mostly on a displaced neighbour. Under 1,000 cm⁻¹ HSE06's values, which come from its forces, are now and then rough. ", "definitions": "A local mode here lies outside the perfect crystal's phonon bands (over 1% above their top, or in a gap and 2.5% clear of them), and has at least 30% of its kinetic energy on the light atoms and their neighbours. The defect's other atoms may have modes of their own, which are given apart, and only where they were calculated and lie over 2% above the bands. The point group is that of the atoms within about 3 Å of the defect, to 0.05 Å. Modes that it makes degenerate are given as one, at their mean, since the cell's shape and its k-points can split them, and can lower the point group too. Wavenumbers are harmonic unless they're called anharmonic, and are for each element's commonest isotope. Whether a mode shows in infrared absorption or Raman scattering isn't calculated. A light atom's force constants and own wavenumbers are with every other atom held, along its three principal axes, and aren't lines of a spectrum. Its quartiles are those of the wavenumbers among which its kinetic energy along that axis is shared once all atoms move. Inside the host's bands these are rough, since they rest mostly on the perfect crystal's force constants, and are no sharp lines. A small v is a vacancy.", "structure_in_r²SCAN": {"shape": "One N lies 0.50 Å from a 4-fold site of C, with 3 C at 1.44 to 1.46 Å. One S lies on a 4-fold site of C, with 3 C at 1.67 to 1.68 Å and 1 N at 2.14 Å. Those two atoms are 2.14 Å apart.", "point_group": "C3v", "atoms_Å": {"N#1": "0.000 0.000 0.000", "S#2": "-1.264 1.231 -1.209", "C#3": "0.636 -0.654 -1.111", "C#4": "0.638 1.115 0.657", "C#5": "-1.131 -0.645 0.651", "C#6": "-2.203 2.192 -0.220", "C#7": "-2.196 0.233 -2.174", "C#8": "-0.249 2.173 -2.163"}, "largest_force_left_eV/Å": 0.005}, "electrons_in_r²SCAN": {"net_spin_μB": 0, "least_gap_within_one_spin_at_the_k_point_eV": 2.98, "energies_of_other_net_spins_above_it_unrelaxed_eV": {"2 μB": 2.74}}, "top_of_the_host's_phonon_bands_in_r²SCAN": "1349 cm⁻¹, from the force constants of a perfect cell of 216 sites.", "local_modes": "In r²SCAN none was found about N#1 and S#2, whose motion is shared among the host's own modes, or only weakly localised.", "light_atoms_in_r²SCAN": [{"atom": "N#1", "neighbours_Å": {"C#3": 1.438, "C#4": 1.443, "C#5": 1.455}, "principal_axes": [{"axis": "-0.20 0.63 0.75", "force_constant_eV/Å²": 53.8, "own_wavenumber_cm⁻¹": 1022, "quartiles_cm⁻¹": [640, 1080, 1290]}, {"axis": "0.84 0.50 -0.19", "force_constant_eV/Å²": 51.8, "own_wavenumber_cm⁻¹": 1003, "quartiles_cm⁻¹": [690, 1050, 1260]}, {"axis": "-0.49 0.60 -0.63", "force_constant_eV/Å²": 29.9, "own_wavenumber_cm⁻¹": 762, "quartiles_cm⁻¹": [690, 780, 850]}]}, {"atom": "S#2", "neighbours_Å": {"C#6": 1.669, "C#7": 1.672, "C#8": 1.681}, "principal_axes": [{"axis": "-0.36 0.57 0.74", "force_constant_eV/Å²": 49.0, "own_wavenumber_cm⁻¹": 646, "quartiles_cm⁻¹": [330, 370, 770]}, {"axis": "0.83 0.56 -0.03", "force_constant_eV/Å²": 47.8, "own_wavenumber_cm⁻¹": 637, "quartiles_cm⁻¹": [340, 370, 770]}, {"axis": "-0.43 0.60 -0.67", "force_constant_eV/Å²": 35.4, "own_wavenumber_cm⁻¹": 549, "quartiles_cm⁻¹": [370, 370, 640]}]}], "own_wavenumber_of_N#1_along_its_stiffest_axis": {"by_method_cm⁻¹": {"r²SCAN": 1022, "HSE06": 1046, "PBEsol": 1018, "RPBE": 1016, "r²SCAN in the larger cell": 1000}, "methods'_range_as_%_of_their_mean": 3.0}, "bonds_by_method_Å": {"mean from N#1 to C#3, C#4 and C#5": {"r²SCAN": 1.445, "HSE06": 1.443, "PBEsol": 1.445, "RPBE": 1.448, "r²SCAN in the larger cell": 1.447}, "mean from S#2 to C#6, C#7 and C#8": {"r²SCAN": 1.674, "HSE06": 1.677, "PBEsol": 1.681, "RPBE": 1.68, "r²SCAN in the larger cell": 1.674}}, "host_crystal": {"primitive_cell_Å": ["0.0000 1.7799 -1.7799", "-1.7799 -1.7799 0.0000", "0.0000 1.7799 1.7799"], "supercell_matrices": {"96 sites": [[2, 4, 4], [0, 4, 1], [-2, 0, 3]]}}, "run_times": ["r²SCAN relaxation, force constants and local modes, in VASP, in the small cell (96 atoms): 978 s on 16 vCPUs (AMD EPYC).", "HSE06 relaxation and displacements, in VASP, in the small cell (96 atoms): 800 s on 16 vCPUs (AMD EPYC).", "PBEsol relaxation and displacements, in VASP, in the small cell (96 atoms): 191 s on 16 vCPUs (AMD EPYC).", "RPBE relaxation and displacements, in VASP, in the small cell (96 atoms): 197 s on 16 vCPUs (AMD EPYC).", "r²SCAN relaxation and displacements, in VASP, in the main cell (216 atoms): 1,096 s on 16 vCPUs (Intel Xeon).", "r²SCAN single point at another spin, in VASP, in the small cell (96 atoms): 155 s on 16 vCPUs (AMD EPYC)."]}